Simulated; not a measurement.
{"series": "OH replaced by X (0.9 per nm², or 1/12 for each (1×1) cell of the unreconstructed face), on hydroxylated wurtzite ZnO(0001), with 5.6 bridging OH per nm²", "what_changes": "the halogen X", "about": "These values are gathered from the members' own records, and the series may have further members that aren't given here. A pair of members is compared in the methods that have both. The methods disagree on it if two put it in opposite orders, each by more than any stated margin, and it's otherwise too close to tell if one is within that margin. Signs are counted likewise. A percentage is null where the mean size is within the margin. Agreement between methods doesn't show that they're right.", "quantities": [{"quantity": "the mean energy of OH(surface) + HX(g) → X(surface) + H₂O(g), in eV", "methods_and_checks": ["r²SCAN+rVV10, on the lowest structures that a search on learned potentials and DFT's relaxations found. A mean or a change counts from the starting surface. RPBE, rev-vdW-DF2 and HSE06 are single points on the r²SCAN+rVV10 structures and lattice, and of those only rev-vdW-DF2 has dispersion. The cell keeps the untreated lattice, so a modified layer can be strained. Energies have no zero-point, thermal or spin–orbit terms, and none is a barrier. These values haven't been checked against measurements."], "members": [{"member": "F", "note": "The added atoms lie on the surface, and break none of its back bonds.", "r²SCAN+rVV10": -0.45, "RPBE": -0.45, "rev-vdW-DF2": -0.38, "HSE06": -0.46}, {"member": "Cl", "note": "Back bonds broken in the cell, besides those of the atoms that were exchanged: 2 (2 of them to the starting surface's bridging OH, NHₓ or F). Added atoms that lie beneath a neighbour: 0. New bonds among the surface's own atoms: 2 Zn–O. A structure with no broken back bond, and no added atom beneath a neighbour, is within 0.01 eV for each added atom, which is too near to rank.", "r²SCAN+rVV10": -1.19, "RPBE": -1.13, "rev-vdW-DF2": -1.12, "HSE06": -1.23}, {"member": "Br", "note": "Back bonds broken in the cell, besides those of the atoms that were exchanged: 2 (2 of them to the starting surface's bridging OH, NHₓ or F). Added atoms that lie beneath a neighbour: 0. New bonds among the surface's own atoms: 2 Zn–O.", "r²SCAN+rVV10": -1.45, "RPBE": -1.34, "rev-vdW-DF2": -1.36, "HSE06": -1.47}], "agreement": {"margin": 0.03, "all methods": {"on_each_member's_sign": {"agree": 3, "disagree": 0}, "on_each_pair's_order": {"agree": 3, "disagree": 0}}, "RPBE against r²SCAN+rVV10": {"on_each_member's_sign": {"agree": 3, "disagree": 0}, "on_each_pair's_order": {"agree": 3, "disagree": 0}, "mean_difference": 0.0567, "mean_absolute_difference_as_percent_of_the_mean_size": 5.5, "mean_absolute_difference_in_changes_between_members_as_percent_of_their_mean_size": 11.0}, "rev-vdW-DF2 against r²SCAN+rVV10": {"on_each_member's_sign": {"agree": 3, "disagree": 0}, "on_each_pair's_order": {"agree": 3, "disagree": 0}, "mean_difference": 0.0767, "mean_absolute_difference_as_percent_of_the_mean_size": 7.4, "mean_absolute_difference_in_changes_between_members_as_percent_of_their_mean_size": 2.0}, "HSE06 against r²SCAN+rVV10": {"on_each_member's_sign": {"agree": 3, "disagree": 0}, "on_each_pair's_order": {"agree": 3, "disagree": 0}, "mean_difference": -0.0233, "mean_absolute_difference_as_percent_of_the_mean_size": 2.3, "mean_absolute_difference_in_changes_between_members_as_percent_of_their_mean_size": 3.0}}}, {"quantity": "the rise of the vacuum level over the slab's inside, in eV", "methods_and_checks": [{"for": ["F"], "about": "r²SCAN+rVV10, on the lowest structures that a search on learned potentials and DFT's relaxations found. A mean or a change counts from the starting surface. RPBE, rev-vdW-DF2 and HSE06 are single points on the r²SCAN+rVV10 structures and lattice, and of those only rev-vdW-DF2 has dispersion. The cell keeps the untreated lattice, so a modified layer can be strained. Energies have no zero-point, thermal or spin–orbit terms, and none is a barrier. These values haven't been checked against measurements."}, {"for": ["Cl", "Br"], "about": "r²SCAN+rVV10, on the lowest structures that a search on learned potentials and DFT's relaxations found. A mean or a change counts from the starting surface. RPBE, rev-vdW-DF2 and HSE06 are single points on the r²SCAN+rVV10 structures and lattice, and of those only rev-vdW-DF2 has dispersion. The cell keeps the untreated lattice, so a modified layer can be strained. Energies have no zero-point, thermal or spin–orbit terms, and none is a barrier. These values haven't been checked against measurements. A rebuilt layer's shift of levels depends on the structure that its search ended in, which all the methods share. In 76 such layers a second search moved it by a mean 22% (0.24 eV) in r²SCAN+rVV10, and by up to 2 eV, with a change of sign. It moved 78 plain overlayers' shifts by a mean 4%, and seven of those by 0.05 to 0.5 eV."}], "members": [{"member": "F", "r²SCAN+rVV10": 0.45, "RPBE": 0.42, "rev-vdW-DF2": 0.42, "HSE06": 0.47}, {"member": "Cl", "r²SCAN+rVV10": 0.74, "RPBE": 0.71, "rev-vdW-DF2": 0.7, "HSE06": 0.79}, {"member": "Br", "r²SCAN+rVV10": 0.81, "RPBE": 0.77, "rev-vdW-DF2": 0.76, "HSE06": 0.86}], "agreement": {"margin": 0.03, "all methods": {"on_each_member's_sign": {"agree": 3, "disagree": 0}, "on_each_pair's_order": {"agree": 3, "disagree": 0}}, "RPBE against r²SCAN+rVV10": {"on_each_member's_sign": {"agree": 3, "disagree": 0}, "on_each_pair's_order": {"agree": 3, "disagree": 0}, "mean_difference": -0.0333, "mean_absolute_difference_as_percent_of_the_mean_size": 5.0, "mean_absolute_difference_in_changes_between_members_as_percent_of_their_mean_size": 2.8}, "rev-vdW-DF2 against r²SCAN+rVV10": {"on_each_member's_sign": {"agree": 3, "disagree": 0}, "on_each_pair's_order": {"agree": 3, "disagree": 0}, "mean_difference": -0.04, "mean_absolute_difference_as_percent_of_the_mean_size": 6.0, "mean_absolute_difference_in_changes_between_members_as_percent_of_their_mean_size": 5.6}, "HSE06 against r²SCAN+rVV10": {"on_each_member's_sign": {"agree": 3, "disagree": 0}, "on_each_pair's_order": {"agree": 3, "disagree": 0}, "mean_difference": 0.04, "mean_absolute_difference_as_percent_of_the_mean_size": 6.0, "mean_absolute_difference_in_changes_between_members_as_percent_of_their_mean_size": 8.3}}}]}